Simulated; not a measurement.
{"property": "nucleation of a metal on a surface: a small cluster, flat against heaped", "metal": "Au", "atoms": 4, "substrate": "bare TiC(100)", "series": ["Au clusters on bare TiC(100), by the number of atoms", "Clusters of 4 atoms on bare TiC(100), by the metal", "Clusters of 4 Au atoms, by the substrate"], "slab": "The slab was cut from the bulk crystal, with 4 atomic layers. The lowest 2 are held at the bulk's places. Its cell has 104 atoms. ", "method": "Plane-wave PAW DFT, with a dipole correction, a 3×3 k-mesh and 0.15 eV of Gaussian smearing, from which the energies are extrapolated to none. r²SCAN+rVV10 (cutoff 450 eV) chose the structures. RPBE (420 eV) and PBEsol (420 eV) relaxed those again wherever they give a value, with no wider search. All are on r²SCAN+rVV10's lattice. In the DFT code each final energy had a search for lower electronic states with collinear spins, which doesn't try every magnetic order. There is no spin–orbit, zero-point or thermal term, and no vibrations were calculated. The free atom is in each method's lowest state, which needn't be the real atom's.", "search": "The learned potentials PET-MAD-S v1.6.0 and PET-OMat-S v1.0.0 (with D3) and a third one relaxed 450 random, grown and altered starts, and any that split or came within 4.3 Å of its periodic image was dropped. r²SCAN+rVV10 at 450 eV on a 2×2 k-mesh shifted off Γ began to relax 18 of their low structures, and went on with 6, of which 4 had the full settings. A potential also chose some of the relaxations' steps, but every structure here ends on DFT's own forces (at most 0.06 eV/Å, or 0.08 in the other relaxed methods).", "definitions": "A cluster is heaped if an atom sits on top of others, or stands over 1.2 Å above one and clearly further from the slab, so an upright one counts. Any other is called flat, and can be tilted, puckered or even three-dimensional. Either may be a saddle. One under which a bond of the slab has parted counts apart, as reacted. Reactions, alloying and defects weren't searched for. But for their difference, the energies are of the lower of flat and heaped, and a positive binding is a gain.", "known_errors": "This method missed our own marks against measurements. In r²SCAN+rVV10, dimers' binding on metals had a median error of 47% (0.09 eV; always guessing the measured median gives 34%), too strong in 6 of 14, with the right sign in 10 of 11 changes over 0.1 eV. Lone atoms' binding, nearly all on metals, had a median error of 26% (0.53 eV; always guessing the measured median gives 15%), too strong in 21 of 26, with the right sign in 48 of 62 changes over 0.1 eV. Whether the flat cluster of six is the lower gave the observed wetting in 50 of 59 pairs, and wrongly said 'wets' in 9 and 'does not wet' in 0, while guessing that metals alone are wetted gets 50. No nitride, silica or passivated face was among these. A search of twice the effort from another seed, on 25 random pairs of this sort, ended over 0.1 eV lower for 8 of 129 structures and as much higher for 1 (by at most 1.2 eV, or 11% of that one's binding against free atoms). It found 6 forms that the first hadn't, and missed 3. With a denser mesh (and a metal one layer thicker) or a wider sheet, the binding per atom of 12 clusters of four against free atoms moved by at most 0.09 eV (2%). Heaped less flat moved by at most 0.11 eV (10% of its mean size), but for one case whose new search missed the lowest heap, by 2.0 eV.", "energies_eV": {"heaped less flat, for the whole cluster (positive if flat is lower)": {"r²SCAN+rVV10": -0.55, "RPBE": -0.84, "PBEsol": -0.43}, "binding per atom, against lone adatoms": {"r²SCAN+rVV10": 0.66, "RPBE": 0.54, "PBEsol": 0.67}, "binding of the last atom, against a lone adatom": {"r²SCAN+rVV10": 0.69, "RPBE": 0.32, "PBEsol": 0.73}, "energy per atom over the bulk metal": {"r²SCAN+rVV10": 0.72, "RPBE": 0.39, "PBEsol": 0.62}, "binding per atom, against free atoms": {"r²SCAN+rVV10": 3.09, "RPBE": 2.07, "PBEsol": 3.11}, "binding against two clusters, of 2 and 2 atoms": {"r²SCAN+rVV10": 1.36, "RPBE": 0.38, "PBEsol": 1.29}}, "agreement_on_the_sign": {"heaped less flat, for the whole cluster (positive if flat is lower)": "all 3 methods agree", "binding per atom, against lone adatoms": "all 3 methods agree"}, "structures_in_r²SCAN+rVV10": {"surface_cell_ang": [[11.02, 0.0], [0.0, 11.02]], "flat": {"shape": "planar", "raised_atoms": 0, "distances_between_neighbours_ang": [2.73, 2.73, 2.73, 2.73], "each_atom's_nearest_in_the_slab_ang": ["C 2.10", "C 2.10", "C 2.10", "C 2.10"], "heights_over_the_clean_slab's_highest_atom_but_H_ang": [2.06, 2.06, 2.06, 2.06], "largest_move_of_a_slab_atom_but_H_ang": 0.07, "bader_charge_e": -0.59, "atoms'_Hirshfeld_moments_muB": [0.0, 0.0, 0.0, 0.0], "moment_of_the_cell_muB": 0.0, "work_function_eV": 4.33, "binding_within_the_cluster_lifted_off_and_frozen_eV": 5.85, "binding_of_that_frozen_cluster_to_the_slab_eV": 5.97, "distance_to_its_periodic_image_ang": 7.3, "atoms_from_its_middle_ang": ["Au -1.90 -0.38 0.00", "Au 1.90 0.38 0.00", "Au -0.38 1.89 0.00", "Au 0.38 -1.89 0.00"], "nearest_slab_atoms_ang": ["C -2.18 -0.44 -2.08", "C 2.18 0.44 -2.08", "C -0.44 2.18 -2.08", "C 0.44 -2.18 -2.08", "Ti 0.00 0.00 -2.15", "Ti 1.74 2.60 -2.17", "Ti -1.74 -2.60 -2.17", "Ti -2.60 1.74 -2.17", "Ti 2.60 -1.74 -2.17", "Ti -4.26 -0.86 -2.17", "Ti 4.26 0.86 -2.17", "Ti -0.86 4.26 -2.17", "Ti 0.86 -4.26 -2.17"]}, "heaped": {"shape": "three-dimensional", "raised_atoms": 1, "distances_between_neighbours_ang": [2.68, 2.68, 2.7, 2.83, 2.83, 3.46], "each_atom's_nearest_in_the_slab_ang": ["C 2.08", "C 2.05", "C 2.08", "Ti 4.22"], "heights_over_the_clean_slab's_highest_atom_but_H_ang": [2.05, 2.03, 2.05, 4.05], "largest_move_of_a_slab_atom_but_H_ang": 0.07, "bader_charge_e": -0.43, "atoms'_Hirshfeld_moments_muB": [0.0, 0.0, 0.0, 0.0], "moment_of_the_cell_muB": 0.0, "work_function_eV": 4.07, "binding_within_the_cluster_lifted_off_and_frozen_eV": 5.58, "binding_of_that_frozen_cluster_to_the_slab_eV": 6.79, "distance_to_its_periodic_image_ang": 7.7, "atoms_from_its_middle_ang": ["Au 0.32 1.83 -0.49", "Au -1.54 -0.31 -0.52", "Au 1.00 -1.56 -0.50", "Au 0.22 0.04 1.51"], "nearest_slab_atoms_ang": ["C -1.54 -0.31 -2.57", "C 1.08 -2.02 -2.52", "C 0.22 2.28 -2.52", "Ti 0.68 0.14 -2.69", "Ti -3.65 -0.73 -2.64", "Ti -1.10 -2.47 -2.65", "Ti -1.97 1.86 -2.65", "Ti 3.21 -1.58 -2.64", "Ti 2.36 2.69 -2.64", "Ti -0.22 4.39 -2.64", "Ti 1.49 -4.14 -2.64"]}}, "lone_adatom": {"binding_against_the_free_atom_eV": {"r²SCAN+rVV10": 2.44, "RPBE": 1.53, "PBEsol": 2.44}, "in_r²SCAN+rVV10": {"each_atom's_nearest_in_the_slab_ang": ["C 2.02"], "heights_over_the_clean_slab's_highest_atom_but_H_ang": [2.02], "largest_move_of_a_slab_atom_but_H_ang": 0.05, "bader_charge_e": -0.14, "atoms'_Hirshfeld_moments_muB": [0.0], "moment_of_the_cell_muB": 0.0, "work_function_eV": 4.15}}, "free_atom's_unpaired_electrons": {"r²SCAN+rVV10": 1.0, "RPBE": 1.0, "PBEsol": 1.0}, "bulk_metal_cohesive_energy_eV": {"r²SCAN+rVV10": 3.82, "RPBE": 2.46, "PBEsol": 3.73}, "clean_slab_in_r²SCAN+rVV10": {"work_function_eV": 4.5}, "other_runs": "Those of the lone adatom, the clean slab and the other references are in this pair's record of two atoms, and each smaller cluster's in its own.", "run_times": ["relaxations with a learned potential, and not DFT, 5 runs (108 atoms): 1 to 13 s each on one shared H100.", "search for a cluster's structures on the learned potential PET-MAD-S v1.6.0 (108 atoms): 408 s on 8 vCPUs (Intel Xeon).", "search for a cluster's structures on the learned potential PET-OMat-S v1.0.0 (108 atoms): 281 s on 8 vCPUs (Intel Xeon).", "r²SCAN+rVV10 points of a first look at a cluster, in the DFT code, 9 runs (108 atoms): 90 to 130 s each on 8 vCPUs (AMD EPYC, AMD EPYC 9755).", "r²SCAN+rVV10 points of a first look at a cluster (first steps chosen on PET-MAD-S v1.6.0, corrected to them), in the DFT code, 5 runs (108 atoms): 102 to 294 s each on 8 vCPUs (AMD EPYC, AMD EPYC 9755, Intel Xeon).", "r²SCAN+rVV10 points of a first look at a cluster (first steps chosen on PET-OMat-S v1.0.0, corrected to them), in the DFT code, 4 runs (108 atoms): 114 to 139 s each on 8 vCPUs (AMD EPYC, AMD EPYC 9755).", "r²SCAN+rVV10 points that relax a cluster, with the search for lower states, in the DFT code, 2 runs (108 atoms): 479 to 634 s each on 32 vCPUs (AMD EPYC, AMD EPYC 9755).", "r²SCAN+rVV10 points that relax a cluster, with the search for lower states (first steps chosen on PET-MAD-S v1.6.0, corrected to them), in the DFT code, 2 runs (108 atoms): 478 to 1,233 s each on 32 vCPUs (AMD EPYC 9755, Intel Xeon).", "RPBE points that relax a cluster, with the search for lower states (first steps chosen on PET-MAD-S v1.6.0, corrected to them), in the DFT code (108 atoms): 289 s on 32 vCPUs (AMD EPYC 9755).", "PBEsol points that relax a cluster, with the search for lower states (first steps chosen on PET-MAD-S v1.6.0, corrected to them), in the DFT code (108 atoms): 243 s on 32 vCPUs (AMD EPYC 9755).", "r²SCAN+rVV10 single points of a cluster lifted off its slab, with the search for lower states, in the DFT code, 2 runs (4 atoms): 52 to 63 s each on 8 vCPUs (AMD EPYC 9755).", "RPBE points that relax a cluster, with the search for lower states, in the DFT code (108 atoms): 362 s on 32 vCPUs (Intel Xeon).", "PBEsol points that relax a cluster, with the search for lower states, in the DFT code (108 atoms): 501 s on 32 vCPUs (AMD EPYC)."]}